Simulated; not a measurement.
{"formula": "LiCmTiO4", "space_group": "P4/nmm", "property": "Bader charges", "method": {"name": "r²SCAN, with Bader's analysis of the density", "program": "our DFT code", "known_error": "In our tests on over 100 crystals, our DFT code's and VASP's mean charges of an element differed by 0.01 e in the median, and by about 0.3 e at most, in perchlorates, where our DFT code's match a calculation with all the electrons."}, "notes": ["Sites are numbered by element in the order of the structure's list, and are given only where an element's atoms differ by 0.05 e or more.", "A Bader charge is not an oxidation state: in a salt it's usually smaller, and in an alloy it also counts how the atoms share the space.", "Our own script averages the atoms' charges, and gives any maximum of the density on a bond between two like atoms of a non-metal or metalloid to those atoms.", "The values leave out spin–orbit coupling.", "The remaining notes are on the crystal's structure and ground state.", "Nearly all the compounds of Cm from which the hull is built are copies of like elements' compounds, so a missing competing phase is likelier than usual.", "The gap in r²SCAN is typically 20 to 30% too narrow, by our tests.", "With spin–orbit coupling a gap in r²SCAN is usually too narrow, so it needn't be nearer the real one than the gap without.", "r²SCAN can choose the wrong magnetic order, or give one to a crystal that really has none."], "values": {"mean_charges_e": {"Li": 0.9, "Cm": 2.1, "Ti": 2.31, "O": -1.33}, "charges_of_unlike_sites_e": {"O1": -1.39, "O2": -1.36, "O3": -1.27}, "mean_basin_volumes_Å3": {"Li": 3.1, "Cm": 16.4, "Ti": 7.1, "O": 14.1}}, "structure": {"origin_choice": 2, "cell": {"a": 3.71, "c": 12.065}, "sites": [["Li", "2a", 0.75, 0.25, 0], ["Cm", "2c", 0.25, 0.25, 0.3844], ["Ti", "2c", 0.25, 0.25, 0.7907], ["O", "2c", 0.25, 0.25, 0.5753], ["O", "2c", 0.25, 0.25, 0.9384], ["O", "4f", 0.75, 0.25, 0.2502]], "relaxed_in": "r²SCAN", "starting_structure": "a guess, made by putting other elements into another crystal's structure, with its cell estimated from like compounds, by learned potentials and a fit to DFT's volumes"}, "ground_state": {"method": "r²SCAN", "program": "our DFT code", "energy_above_hull_meV_per_atom": 21, "magnetic_order": "antiferromagnetic"}, "run_times": {"this_property": ["Our DFT code, r²SCAN single point with Bader charges (28 atoms, 147 k-points, spin-polarised): 41 s on 16 vCPUs (Intel Xeon)."]}}